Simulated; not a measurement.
{"formula": "Ra(HF2)2", "space_group": "Fddd", "property": "effective masses", "method": {"name": "r²SCAN without spin–orbit coupling or phonons, as the bare bands' conductivity masses, averaged over each edge's carriers at 300 K", "program": "The DFT code and BoltzTraP2 26.3.1"}, "notes": ["A carrier's mass is the harmonic mean over directions.", "The distance to the next band is the least at one k-point, among the states within 0.1 eV of the edge.", "Spin–orbit coupling on its heavy atoms can change the masses markedly.", "Coordinates of k are in the reciprocal axes of the conventional cell.", "The remaining notes are on the crystal's structure and ground state.", "Nearly all the compounds of Ra from which the hull is built are copies of like elements' compounds, so a missing competing phase is likelier than usual.", "The gap of a halide in r²SCAN is typically 25 to 35% too narrow, by our tests.", "With spin–orbit coupling a gap in r²SCAN is usually too narrow, so it needn't be nearer the real one than the gap without."], "caution": "Some of these results are doubtful; see the notes after them.", "structure": {"origin_choice": 2, "cell": {"a": 5.887, "b": 11.709, "c": 13.018}, "sites": [["Ra", "8a", 0.125, 0.125, 0.125], ["H", "16g", 0.125, 0.125, 0.4951], ["F", "32h", 0.0217, 0.312, 0.0032]], "relaxed_in": "r²SCAN", "starting_structure": "a guess, made by putting other elements into another crystal's structure, with its cell estimated from like compounds, by learned potentials and a fit to DFT's volumes"}, "values": {"electron_mass_mₑ": 0.52, "electron_masses_by_direction_mₑ": {"along a": 0.52, "along c": 0.52, "along b": 0.53}, "electron_density_of_states_mass_mₑ": 0.52, "effective_density_of_conduction_states_at_300_K_per_cm3": 9.4e+18, "conduction_bottom_at": "Γ", "distance_to_the_next_conduction_band_eV": 1.83, "hole_mass_mₑ": 10, "hole_masses_by_direction_mₑ": {"along b": 6.5, "along c": 13, "along a": 15}, "hole_density_of_states_mass_mₑ": 15, "effective_density_of_valence_states_at_300_K_per_cm3": 1.4e+21, "valence_top_at": "near k = (0, 0, 0.43)", "distance_to_the_next_valence_band_eV": 0.0}, "ground_state": {"method": "r²SCAN", "program": "dft", "energy_above_hull_meV_per_atom": 0, "magnetic_order": "none"}, "notes_on_the_results": {"on_the_method": {"known_error": "We have no test on bands as narrow as its holes', whose masses depend strongly on the functional, and whose real carriers often hop as small polarons, while in our tests the electrons' masses of 12 semiconductors were 8% off HSE06's."}}, "run_times": {"this_property": ["r²SCAN single point with band energies, 2 runs (14 atoms, 45 k-points): 11 s (bands at 1 k-point) and 27 s (bands at 57 k-points) on 4 vCPUs (Intel Xeon).", "r²SCAN single point with band energies, 4 runs (14 atoms, 45 k-points): from 19 s (bands at 212 k-points) to 45 s (bands at 320 k-points) on 16 vCPUs (Intel Xeon), summing to 2.0 min.", "BoltzTraP2, band interpolation and Boltzmann transport (14 atoms, 11 bands, 515 irreducible k-points): 7 s on 4 vCPUs (Intel Xeon).", "Together these used 35 vCPU-minutes."]}}